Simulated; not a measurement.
{"series": "A free film of tetragonal (P4₂/nmc) HfO2 with (100) faces, 8 layers of cations thick, at its crystal's own lattice, with n × (HCl taken up) on each face of the cell", "what_changes": "the number n", "about": "These values are gathered from the members' own records, and the series may have further members that aren't given here. A pair of members is compared in the methods that have both. The methods disagree on it if two put it in opposite orders, each by more than any stated margin, and it's otherwise too close to tell if one is within that margin. Signs are counted likewise. A percentage is null where the mean size is within the margin. Agreement between methods doesn't show that they're right.", "quantities": [{"quantity": "the mean surface energy of its two faces, against free HCl at 0 K, in J/m²", "methods_and_checks": ["Single points, in VASP unless another code is named, on r²SCAN+rVV10 structures that the learned potential PET-MAD searched, at 0 K with static nuclei. One-shot HSE06 is HSE06's energy and levels on r²SCAN+rVV10's orbitals, without self-consistency. It hasn't been checked against measurements. A search with twice the effort, from another seed, found a lower form, by over 0.02 J/m², in 3 of 34 films with an ending or moved ions that keep their phase. The largest gain was 0.09 J/m², or 8% of their mean surface energy. The records give the forms so found, but a film with no such start may have missed as much."], "members": [{"member": "n = 1", "r²SCAN+rVV10": 0.747, "r²SCAN": 0.557, "PBEsol": 0.509, "LDA": 0.609, "one-shot HSE06": 0.462}, {"member": "n = 3", "note": "Some of its molecules are on no cation, and its levels depend on how those are turned, so they aren't compared.", "r²SCAN+rVV10": -0.298, "r²SCAN": -0.297, "PBEsol": -0.425, "LDA": -0.664, "one-shot HSE06": -0.247}], "agreement": {"margin": 0.02, "all methods": {"on_each_member's_sign": {"agree": 2, "disagree": 0}, "on_each_pair's_order": {"agree": 1, "disagree": 0}}, "r²SCAN against r²SCAN+rVV10": {"on_each_member's_sign": {"agree": 2, "disagree": 0}, "on_each_pair's_order": {"agree": 1, "disagree": 0}, "mean_difference": -0.0945, "mean_absolute_difference_as_percent_of_the_mean_size": 18.3, "mean_absolute_difference_in_changes_between_members_as_percent_of_their_mean_size": 18.3}, "PBEsol against r²SCAN+rVV10": {"on_each_member's_sign": {"agree": 2, "disagree": 0}, "on_each_pair's_order": {"agree": 1, "disagree": 0}, "mean_difference": -0.182, "mean_absolute_difference_as_percent_of_the_mean_size": 34.9, "mean_absolute_difference_in_changes_between_members_as_percent_of_their_mean_size": 10.6}, "LDA against r²SCAN+rVV10": {"on_each_member's_sign": {"agree": 2, "disagree": 0}, "on_each_pair's_order": {"agree": 1, "disagree": 0}, "mean_difference": -0.252, "mean_absolute_difference_as_percent_of_the_mean_size": 48.2, "mean_absolute_difference_in_changes_between_members_as_percent_of_their_mean_size": 21.8}, "one-shot HSE06 against r²SCAN+rVV10": {"on_each_member's_sign": {"agree": 2, "disagree": 0}, "on_each_pair's_order": {"agree": 1, "disagree": 0}, "mean_difference": -0.117, "mean_absolute_difference_as_percent_of_the_mean_size": 32.2, "mean_absolute_difference_in_changes_between_members_as_percent_of_their_mean_size": 32.2}}}, {"quantity": "the film's energy over the compound's usual crystal, against free HCl at 0 K, in meV per cation", "methods_and_checks": ["Single points, in VASP unless another code is named, on r²SCAN+rVV10 structures that the learned potential PET-MAD searched, at 0 K with static nuclei. One-shot HSE06 is HSE06's energy and levels on r²SCAN+rVV10's orbitals, without self-consistency. It hasn't been checked against measurements. A search with twice the effort, from another seed, found a lower form, by over 0.02 J/m², in 3 of 34 films with an ending or moved ions that keep their phase. The largest gain was 0.09 J/m², or 8% of their mean surface energy. The records give the forms so found, but a film with no such start may have missed as much."], "members": [{"member": "n = 1", "r²SCAN+rVV10": 342.1, "r²SCAN": 307.4, "PBEsol": 281.0, "LDA": 289.3, "one-shot HSE06": 288.1}, {"member": "n = 3", "note": "Some of its molecules are on no cation, and its levels depend on how those are turned, so they aren't compared.", "r²SCAN+rVV10": 42.4, "r²SCAN": 62.4, "PBEsol": 12.9, "LDA": -76.1, "one-shot HSE06": 84.7}], "agreement": {"margin": 3.0, "all methods": {"on_each_member's_sign": {"agree": 1, "disagree": 1}, "on_each_pair's_order": {"agree": 1, "disagree": 0}}, "r²SCAN against r²SCAN+rVV10": {"on_each_member's_sign": {"agree": 2, "disagree": 0}, "on_each_pair's_order": {"agree": 1, "disagree": 0}, "mean_difference": -7.35, "mean_absolute_difference_as_percent_of_the_mean_size": 14.2, "mean_absolute_difference_in_changes_between_members_as_percent_of_their_mean_size": 18.3}, "PBEsol against r²SCAN+rVV10": {"on_each_member's_sign": {"agree": 2, "disagree": 0}, "on_each_pair's_order": {"agree": 1, "disagree": 0}, "mean_difference": -45.3, "mean_absolute_difference_as_percent_of_the_mean_size": 23.6, "mean_absolute_difference_in_changes_between_members_as_percent_of_their_mean_size": 10.5}, "LDA against r²SCAN+rVV10": {"on_each_member's_sign": {"agree": 1, "disagree": 1}, "on_each_pair's_order": {"agree": 1, "disagree": 0}, "mean_difference": -85.7, "mean_absolute_difference_as_percent_of_the_mean_size": 44.6, "mean_absolute_difference_in_changes_between_members_as_percent_of_their_mean_size": 21.9}, "one-shot HSE06 against r²SCAN+rVV10": {"on_each_member's_sign": {"agree": 2, "disagree": 0}, "on_each_pair's_order": {"agree": 1, "disagree": 0}, "mean_difference": -5.85, "mean_absolute_difference_as_percent_of_the_mean_size": 25.0, "mean_absolute_difference_in_changes_between_members_as_percent_of_their_mean_size": 32.1}}}, {"quantity": "the mean surface stress, in N/m", "methods_and_checks": ["Single points, in VASP unless another code is named, on r²SCAN+rVV10 structures that the learned potential PET-MAD searched, at 0 K with static nuclei. One-shot HSE06 is HSE06's energy and levels on r²SCAN+rVV10's orbitals, without self-consistency. It hasn't been checked against measurements. A search with twice the effort, from another seed, found a lower form, by over 0.02 J/m², in 3 of 34 films with an ending or moved ions that keep their phase. The largest gain was 0.09 J/m², or 8% of their mean surface energy. The records give the forms so found, but a film with no such start may have missed as much."], "members": [{"member": "n = 1", "r²SCAN+rVV10": 0.51}, {"member": "n = 3", "note": "Some of its molecules are on no cation, and its levels depend on how those are turned, so they aren't compared.", "r²SCAN+rVV10": -0.57}]}]}